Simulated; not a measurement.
{"title": "Cl dissolved in Ni₂Al₃, between its sites and at its vacancies", "series": ["Cl in intermetallic compounds, at vacancies", "Cl in intermetallic compounds, between the sites", "Light impurities in Ni₂Al₃, at Al vacancies", "Light impurities in Ni₂Al₃, at Ni vacancies", "Light impurities in Ni₂Al₃, between the sites"], "method": "Plane-wave PAW DFT in VASP 6.6.1, in a neutral periodic cell of the ideal crystal, of fixed size, with no spin–orbit coupling. The supercells have no spin, though PBEsol tested the guest's main structures for a moment. The learned potentials PET-MAD-S 1.6 and PET-OMat-S 1.0 proposed structures and shaped the optimiser's steps, and give none of the values. r²SCAN relaxed them with quicker settings: a coarse 2×2×2 k-mesh, a smearing of 0.2 eV, a cutoff of 400 eV, and softer PAW datasets, some with fewer semicore shells. Those also gave the guest's force constants, by central differences with the host held still. Its final energies are single points at 500 eV, with the recommended or harder datasets, on a 5×5×5 mesh in the coarse mesh's density (Harris's energy), extrapolated from a smearing of 0.1 eV to none. For those each structure was given any symmetry that it had within 0.1 Å, and stretched to those datasets' lattice, which was relaxed at 800 eV. r²SCAN+rVV10, PBEsol and RPBE gave single points at those structures on the coarse mesh, stretched to each one's own lattice (for r²SCAN+rVV10 only to first order, by the pressure), and take r²SCAN's correction for the mesh and its force constants. Each relaxed its own gases and elements.", "search": "Each potential relaxed the guest from starts all over the crystal and within 2.8 Å of each vacancy, and shook the lowest forms. Forms with a neighbour of another element in the vacancy, and the guest at that neighbour's site, were also sought. r²SCAN screened the unlike low ones by single points, and relaxed the likeliest. A lower form can be missed, and the guest meets no other defect or guest. Twenty random cases were searched again, harder and from another seed but with the same potentials. They gave no lower interstitial, and one trap that was 0.04 eV lower. ", "definitions": "A solution energy is that of putting one guest atom in the crystal, in the lowest form found, and is positive where that costs energy. It's static unless it has the zero-point energies, of the guest and the gas alone. At a vacancy the guest may take the empty site or lie beside it, and the removed atom joins its own pure element (face-centred cubic Al; face-centred cubic Ni), so those energies are lower in a crystal that is poor in that element, and the sites are not for one equilibrium. A binding energy is that gained when an interstitial guest meets a vacancy that is already there. A solubility is the guests per host atom in equilibrium with 1 bar of each named gas, for an ideal gas and guests that don't meet. Above about −2 it only says how far the guest's activity must fall for the solution to be dilute, and any compound that the guest forms with the host would cap it. Values at a temperature count the guest's own harmonic vibrations and its equivalent places, but not the host's vibrations, expansion, melting or changes of phase, which can be worth a decade or two. A relaxation volume is the defect's swelling of the crystal at a fixed shape: the rise in the cell's pressure times its volume, over the bulk modulus for an even scaling of the perfect crystal. A free crystal's can differ much where the crystal is anisotropic or its atoms shift under pressure, and a small one even in sign. The strain energy is roughly what the even swelling would release, and hasn't been taken off.", "known_errors": "We found no sound measurement for this sort of guest and host, so these values are unchecked. In tests, a still finer mesh moved solution and binding energies by up to 0.07 eV (6%) in eight cases, harder datasets at 600 eV by up to 0.04 eV (1%) in six, and a self-consistent density moved five solution energies by up to 0.03 eV (1%). Seventeen metals' vacancies were within 3% of a second program's. The fine mesh's own correction can be 0.6 eV (20 to 60%), so the other methods, which borrow it, aren't wholly independent. The cell's size wasn't tested. Relaxation volumes come from the coarse mesh, and were up to 12% off for five interstitials, and probably about 20% for copper's vacancy, though one doubtful test gave 50%.", "doubts": ["Some of these results are doubtful; see the notes after them."], "host": {"name": "Ni₂Al₃", "structure": "Ni₂Al₃ type", "space_group": "P-3m1 (164)", "r²SCAN lattice constants, Å": [4.002, 4.001, 4.866], "r²SCAN bulk modulus, under a uniform stretch with no relaxation, GPa": 145, "supercell": "90 sites, about 12 Å or more from their images", "formation energy, eV per atom": {"r²SCAN": -0.65, "r²SCAN+rVV10": -0.64, "PBEsol": -0.62, "RPBE": -0.6}, "r²SCAN mean Bader charges, e": {"Ni": -2.64, "Al": 1.76}}, "forms": {"as an interstitial": {"solution energy, eV": {"from Cl₂ gas": {"static": {"r²SCAN": 1.99, "r²SCAN+rVV10": 1.8, "PBEsol": 1.67, "RPBE": 2.03}, "with zero-point energies": {"r²SCAN": 2.02, "r²SCAN+rVV10": 1.83, "PBEsol": 1.69, "RPBE": 2.05}}, "from HCl, leaving H₂": {"static": {"r²SCAN": 2.97, "r²SCAN+rVV10": 2.77, "PBEsol": 2.6, "RPBE": 2.94}, "with zero-point energies": {"r²SCAN": 2.96, "r²SCAN+rVV10": 2.76, "PBEsol": 2.6, "RPBE": 2.93}}}, "agreement": "r²SCAN, r²SCAN+rVV10, PBEsol and RPBE put the static solution energy from Cl₂ gas from 1.67 to 2.03 eV, a spread of 18% of r²SCAN's value.", "log₁₀ of the solubility in this form": {"under Cl₂": {"100 °C": {"r²SCAN": -31.2, "r²SCAN+rVV10": -28.7, "PBEsol": -26.9, "RPBE": -31.9}, "400 °C": {"r²SCAN": -19.0, "r²SCAN+rVV10": -17.6, "PBEsol": -16.6, "RPBE": -19.4}, "800 °C": {"r²SCAN": -13.3, "r²SCAN+rVV10": -12.4, "PBEsol": -11.8, "RPBE": -13.5}}, "under HCl and H₂": {"100 °C": {"r²SCAN": -44.5, "r²SCAN+rVV10": -41.9, "PBEsol": -39.7, "RPBE": -44.3}, "400 °C": {"r²SCAN": -26.6, "r²SCAN+rVV10": -25.1, "PBEsol": -23.9, "RPBE": -26.5}, "800 °C": {"r²SCAN": -18.2, "r²SCAN+rVV10": -17.3, "PBEsol": -16.5, "RPBE": -18.1}}}, "r²SCAN's lowest form": {"form": "The guest lies 0.85 Å from the nearest site, which is one of Ni. Site with no atom of its own within 0.7 Å: Ni (0.8 Å from the guest). An atom of Ni (3.2 Å from the guest) lies off the sites, or shares one.", "guest's nearest atoms' distances, Å": {"Al": [2.15, 2.28, 2.68, 2.68]}, "guest's Bader charge, e": -1.16, "guest's Bader volume, Å³": 20.2, "quanta of the guest's vibrations, meV": [15, 30, 39], "relaxation volume, Å³": 15.6, "strain energy of the fixed cell, eV": 0.09, "atoms around the guest (x y z from it, Å)": "Al 0.52 -0.30 -2.07; Al -1.94 1.12 -0.40; Al -1.59 -1.43 1.62; Al 0.44 2.09 1.62; Al 2.61 0.97 -0.33; Al 0.47 -2.74 -0.33; Ni -1.64 0.95 2.19; Al 0.45 -0.26 3.09; Al 2.40 -1.39 1.47; Ni 2.56 -1.48 -1.14; Ni -1.58 0.91 -2.81; Ni 0.43 -2.61 2.13; Ni 2.48 0.93 2.13"}, "other low forms": [{"static energy over that form, eV": {"r²SCAN": 0.01, "r²SCAN+rVV10": 0.01, "PBEsol": 0.03, "RPBE": 0.03}, "in r²SCAN": {"form": "The guest is on a site of Ni, 0.69 Å from its centre. An atom of Ni (4.5 Å from the guest) lies off the sites, or shares one.", "guest's nearest atoms' distances, Å": {"Al": [2.12, 2.59, 2.61, 2.61]}, "guest's Bader charge, e": -1.18, "guest's Bader volume, Å³": 21.0, "quanta of the guest's vibrations, meV": [16, 17, 43], "relaxation volume, Å³": 16.0, "strain energy of the fixed cell, eV": 0.1, "atoms around the guest (x y z from it, Å)": "Al 0.00 0.03 -2.12; Al 0.00 -2.56 -0.34; Al 2.24 1.30 -0.35; Al -2.24 1.30 -0.35; Al 0.00 2.37 1.44; Al -2.03 -1.16 1.62; Al 2.03 -1.16 1.62; Al 0.00 -0.06 3.10; Ni 0.00 -2.36 2.16; Ni -2.02 1.22 2.17; Ni 2.02 1.22 2.17"}}]}, "at the Al vacancy": {"site": "Al has 2 kinds of site, and its lowest vacancy found is on the Wyckoff site 1a alone, and on the site 2d with the guest, so the binding energy includes that move.", "lone vacancy's formation energy, eV": {"r²SCAN": 3.21, "r²SCAN+rVV10": 3.28, "PBEsol": 3.15, "RPBE": 2.75}, "solution energy, with the making of the vacancy, eV": {"from Cl₂ gas": {"static": {"r²SCAN": 2.66, "r²SCAN+rVV10": 2.51, "PBEsol": 2.4, "RPBE": 2.61}, "with zero-point energies": {"r²SCAN": 2.68, "r²SCAN+rVV10": 2.53, "PBEsol": 2.42, "RPBE": 2.63}}, "from HCl, leaving H₂": {"static": {"r²SCAN": 3.64, "r²SCAN+rVV10": 3.48, "PBEsol": 3.33, "RPBE": 3.52}, "with zero-point energies": {"r²SCAN": 3.63, "r²SCAN+rVV10": 3.46, "PBEsol": 3.32, "RPBE": 3.51}}}, "binding energy, eV": {"static": {"r²SCAN": 2.54, "r²SCAN+rVV10": 2.58, "PBEsol": 2.42, "RPBE": 2.17}, "with zero-point energies": {"r²SCAN": 2.54, "r²SCAN+rVV10": 2.58, "PBEsol": 2.42, "RPBE": 2.17}}, "agreement": "r²SCAN, r²SCAN+rVV10, PBEsol and RPBE put the static binding energy from 2.17 to 2.58 eV, a spread of 16% of r²SCAN's value.", "log₁₀ of the vacancies per host atom that would trap half of the guests": {"100 °C": {"r²SCAN": -34.8, "r²SCAN+rVV10": -35.3, "PBEsol": -33.2, "RPBE": -29.9}, "400 °C": {"r²SCAN": -19.5, "r²SCAN+rVV10": -19.7, "PBEsol": -18.6, "RPBE": -16.8}, "800 °C": {"r²SCAN": -12.4, "r²SCAN+rVV10": -12.5, "PBEsol": -11.8, "RPBE": -10.7}}, "in r²SCAN": {"form": "The guest lies 0.93 Å from the nearest site, which is one of Al. Sites with no atom of their own within 0.7 Å: Al (0.9 Å from the guest), Ni (1.9 Å from the guest). An atom of Ni (3.1 Å from the guest) lies off the sites, or shares one.", "guest's nearest atoms' distances, Å": {"Al": [2.23, 2.83, 2.83], "Ni": [2.35]}, "guest's Bader charge, e": -0.85, "guest's Bader volume, Å³": 21.2, "quanta of the guest's vibrations, meV": [19, 21, 34], "relaxation volume, Å³": 5.2, "strain energy of the fixed cell, eV": 0.01, "atoms around the guest (x y z from it, Å)": "Al 0.00 -2.07 0.83; Ni 0.00 -1.67 -1.66; Al -2.05 1.81 0.74; Al 2.05 1.81 0.74; Ni 0.00 3.07 0.00; Ni 0.00 0.62 -3.14; Al -2.01 -0.50 -2.46; Al 2.01 -0.50 -2.46; Ni -2.01 1.85 -1.70; Ni 2.01 1.85 -1.70; Al 1.97 -0.56 2.57; Al -1.97 -0.56 2.57"}}, "at the Ni vacancy": {"lone vacancy's formation energy, eV": {"r²SCAN": 2.14, "r²SCAN+rVV10": 2.15, "PBEsol": 2.06, "RPBE": 1.93}, "solution energy, with the making of the vacancy, eV": {"from Cl₂ gas": {"static": {"r²SCAN": 2.64, "r²SCAN+rVV10": 2.48, "PBEsol": 2.41, "RPBE": 2.69}, "with zero-point energies": {"r²SCAN": 2.66, "r²SCAN+rVV10": 2.51, "PBEsol": 2.44, "RPBE": 2.71}}, "from HCl, leaving H₂": {"static": {"r²SCAN": 3.61, "r²SCAN+rVV10": 3.45, "PBEsol": 3.35, "RPBE": 3.6}, "with zero-point energies": {"r²SCAN": 3.6, "r²SCAN+rVV10": 3.44, "PBEsol": 3.34, "RPBE": 3.59}}}, "binding energy, eV": {"static": {"r²SCAN": 1.5, "r²SCAN+rVV10": 1.47, "PBEsol": 1.31, "RPBE": 1.28}, "with zero-point energies": {"r²SCAN": 1.5, "r²SCAN+rVV10": 1.48, "PBEsol": 1.31, "RPBE": 1.28}}, "agreement": "r²SCAN, r²SCAN+rVV10, PBEsol and RPBE put the static binding energy from 1.28 to 1.50 eV, a spread of 15% of r²SCAN's value.", "log₁₀ of the vacancies per host atom that would trap half of the guests": {"100 °C": {"r²SCAN": -19.9, "r²SCAN+rVV10": -19.7, "PBEsol": -17.5, "RPBE": -17.1}, "400 °C": {"r²SCAN": -10.9, "r²SCAN+rVV10": -10.7, "PBEsol": -9.6, "RPBE": -9.3}, "800 °C": {"r²SCAN": -6.7, "r²SCAN+rVV10": -6.6, "PBEsol": -5.9, "RPBE": -5.7}}, "in r²SCAN": {"form": "The guest is on a site of Ni, 0.69 Å from its centre.", "guest's nearest atoms' distances, Å": {"Al": [2.12, 2.59, 2.59, 2.59]}, "guest's Bader charge, e": -1.17, "guest's Bader volume, Å³": 21.1, "quanta of the guest's vibrations, meV": [17, 17, 44], "relaxation volume, Å³": 13.4, "strain energy of the fixed cell, eV": 0.07, "atoms around the guest (x y z from it, Å)": "Al 0.00 0.00 2.12; Al 2.22 -1.28 0.34; Al -2.22 -1.28 0.34; Al 0.00 2.57 0.34; Al -2.03 1.17 -1.63; Al 2.03 1.17 -1.63; Al 0.00 -2.34 -1.63; Al 0.00 0.00 -3.12; Ni 0.00 2.37 -2.16; Ni -2.05 -1.19 -2.16; Ni 2.05 -1.19 -2.16"}}}, "notes_on_the_results": {"doubts": ["In the lowest interstitial at least one of the host's atoms has left its own site, which may take a high barrier. The values assume that such an atom stays near, though it may go off altogether and leave the guest with a vacancy. By the quicker settings, the guest in the undisturbed crystal lies about 1.2 eV higher, and would have a higher solution energy, a stronger binding to vacancies and perhaps a lower barrier, by up to that much."]}, "run_times": ["a perfect crystal, relaxed in r²SCAN in VASP, 4 runs (1 to 5 atoms): 50 to 690 s each on 32 vCPUs (AMD EPYC).", "a perfect crystal, relaxed in PBEsol in VASP, 3 runs (1 to 5 atoms): 27 to 239 s each on 32 vCPUs (AMD EPYC, Intel Xeon).", "a perfect crystal, relaxed in RPBE in VASP, 3 runs (1 to 5 atoms): 27 to 380 s each on 32 vCPUs (AMD EPYC).", "a perfect crystal, relaxed in r²SCAN+rVV10 in VASP, 3 runs (1 to 5 atoms): 52 to 560 s each on 32 vCPUs (AMD EPYC, Intel Xeon).", "a reference gas, relaxed in r²SCAN in VASP, with its vibrations, 3 runs (2 atoms): 197 to 272 s each on 16 vCPUs (AMD EPYC).", "a reference gas, relaxed in PBEsol in VASP, with its vibrations, 3 runs (2 atoms): 118 to 195 s each on 16 vCPUs (AMD EPYC).", "a reference gas, relaxed in RPBE in VASP, with its vibrations, 3 runs (2 atoms): 90 to 118 s each on 16 vCPUs (AMD EPYC).", "a reference gas, relaxed in r²SCAN+rVV10 in VASP, with its vibrations, 3 runs (2 atoms): 550 to 918 s each on 16 vCPUs (AMD EPYC).", "single points in r²SCAN and r²SCAN+rVV10 in VASP, with Bader charges by critic2, and r²SCAN's levels on the fine mesh, 9 runs (89 to 91 atoms): 1,623 to 3,938 s each on 32 vCPUs (AMD EPYC, Intel Xeon).", "a PBEsol single point in VASP, on the coarse mesh, 9 runs (89 to 91 atoms): 307 to 541 s each on 16 vCPUs (AMD EPYC, Intel Xeon).", "a RPBE single point in VASP, on the coarse mesh, 9 runs (89 to 91 atoms): 296 to 969 s each on 16 vCPUs (AMD EPYC, Intel Xeon).", "a search for forms and paths with the learned potential PET-MAD-S 1.6, which only proposes structures (91 atoms): 1,413 s on 8 vCPUs (AMD EPYC).", "a search for forms and paths with the learned potential PET-OMat-S 1.0, which only proposes structures (91 atoms): 914 s on 8 vCPUs (AMD EPYC).", "the choice of the next runs, with any further paths from the learned potential PET-MAD-S 1.6, 11 runs: 2 to 118 s each on 4 vCPUs (AMD EPYC, Intel Xeon).", "a r²SCAN single point in VASP, to screen a proposed structure, 99 runs (89 to 91 atoms): 319 to 1,268 s each on 16 vCPUs (AMD EPYC, Intel Xeon).", "a r²SCAN relaxation in VASP, with the guest's force constants, 12 runs (90 to 91 atoms): 854 to 6,509 s each on 32 vCPUs (AMD EPYC, Intel Xeon).", "a r²SCAN search for a saddle in VASP, with the guest's force constants and a descent to its ends, 11 runs (91 atoms): 1,383 to 8,296 s each on 32 vCPUs (AMD EPYC, Intel Xeon).", "a r²SCAN search for a saddle in VASP, from an elastic band, with the guest's force constants and a descent to its ends (91 atoms): 7,395 s on 32 vCPUs (Intel Xeon).", "PBEsol single points in VASP, with and without spin, 4 runs (90 to 91 atoms): 687 to 1,079 s each on 16 vCPUs (AMD EPYC, Intel Xeon).", "a search for single sites' forms with the learned potential PET-MAD-S 1.6, which only proposes structures, 2 runs (89 atoms): 272 to 618 s each on 4 vCPUs (AMD EPYC).", "a search for single sites' forms with the learned potential PET-OMat-S 1.0, which only proposes structures, 2 runs (89 atoms): 242 to 351 s each on 4 vCPUs (AMD EPYC).", "a r²SCAN relaxation in VASP, 5 runs (89 atoms): 475 to 718 s each on 32 vCPUs (AMD EPYC, Intel Xeon).", "a search for the guest's forms at a vacancy with the learned potential PET-MAD-S 1.6, which only proposes structures, 4 runs (90 atoms): 151 to 311 s each on 8 vCPUs (AMD EPYC, Intel Xeon).", "a search for the guest's forms at a vacancy with the learned potential PET-OMat-S 1.0, which only proposes structures, 2 runs (90 atoms): 110 to 178 s each on 8 vCPUs (Intel Xeon)."]}